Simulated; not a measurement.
{"property": "nucleation of a metal on a surface: a small cluster, flat against heaped", "metal": "Cu", "atoms": 3, "substrate": "α-cristobalite SiO₂(101) with 4.9 Si–CH₃ per nm²", "series": ["Cu clusters on α-cristobalite SiO₂(101) with 4.9 Si–CH₃ per nm², by the number of atoms", "Clusters of 3 atoms on α-cristobalite SiO₂(101) with 4.9 Si–CH₃ per nm², by the metal", "Clusters of 3 Cu atoms, by the substrate"], "slab": "The slab was cut from the bulk crystal, with two sheets of tetrahedra. Its lowest layers are held at the bulk's places, and their cut bonds are capped with H. Its top was annealed with the learned potential PET-MAD-S 1.6, and r²SCAN+rVV10 then chose among several forms. Its cell has 128 atoms.", "method": "Plane-wave PAW DFT, with a dipole correction, a 2×2 k-mesh and 0.03 eV of Gaussian smearing, from which the energies are extrapolated to none. r²SCAN+rVV10 (cutoff 570 eV) chose the structures. PBEsol (510 eV) and rev-vdW-DF2 (510 eV) relaxed those again wherever they give a value, with no wider search. All are on r²SCAN+rVV10's lattice. In the DFT code each final energy had a search for lower electronic states with collinear spins, which doesn't try every magnetic order. There is no spin–orbit, zero-point or thermal term, and no vibrations were calculated. The free atom is in each method's lowest state, which needn't be the real atom's.", "search": "The learned potentials PET-MAD-S v1.6.0 and PET-OMat-S v1.0.0 (with D3) and a third one relaxed 454 random, grown and altered starts, some of them as deep as the lone adatom, and any that split or came within 4.3 Å of its periodic image was dropped. r²SCAN+rVV10 at 450 eV on a 1×1 k-mesh shifted off Γ began to relax 25 of their low structures, and went on with 9, of which 3 had the full settings. A potential also chose some of the relaxations' steps, but every structure here ends on DFT's own forces (at most 0.06 eV/Å, or 0.08 in the other relaxed methods).", "definitions": "A cluster is heaped if an atom sits on top of others, or stands over 1.2 Å above one and clearly further from the slab, so an upright one counts. Any other is called flat, and can be tilted, puckered or even three-dimensional. Either may be a saddle. One under which a bond of the slab has parted counts apart, as reacted. Reactions, alloying and defects weren't searched for. But for their difference, the energies are of the lower of flat and heaped, and a positive binding is a gain.", "known_errors": "This method missed our own marks against measurements. In r²SCAN+rVV10, dimers' binding on metals had a median error of 47% (0.09 eV; always guessing the measured median gives 34%), too strong in 6 of 14, with the right sign in 10 of 11 changes over 0.1 eV. Lone atoms' binding, nearly all on metals, had a median error of 26% (0.53 eV; always guessing the measured median gives 15%), too strong in 21 of 26, with the right sign in 48 of 62 changes over 0.1 eV. Whether the flat cluster of six is the lower gave the observed wetting in 50 of 59 pairs, and wrongly said 'wets' in 9 and 'does not wet' in 0, while guessing that metals alone are wetted gets 50. No nitride, silica or passivated face was among these. A search of twice the effort from another seed, on 25 random pairs of this sort, ended over 0.1 eV lower for 8 of 129 structures and as much higher for 1 (by at most 1.2 eV, or 11% of that one's binding against free atoms). It found 6 forms that the first hadn't, and missed 3. With a denser mesh (and a metal one layer thicker) or a wider sheet, the binding per atom of 12 clusters of four against free atoms moved by at most 0.09 eV (2%). Heaped less flat moved by at most 0.11 eV (10% of its mean size), but for one case whose new search missed the lowest heap, by 2.0 eV.", "note": "Its flat form's atoms differ in height by 1.0 Å, so that form isn't a level layer.", "energies_eV": {"heaped less flat, for the whole cluster (positive if flat is lower)": {"r²SCAN+rVV10": -0.3, "PBEsol": -0.2, "rev-vdW-DF2": -0.28}, "binding per atom, against lone adatoms": {"r²SCAN+rVV10": 1.26, "PBEsol": 1.37, "rev-vdW-DF2": 1.26}, "binding of the last atom, against a lone adatom": {"r²SCAN+rVV10": 1.47, "PBEsol": 1.54, "rev-vdW-DF2": 1.34}, "energy per atom over the bulk metal": {"r²SCAN+rVV10": 2.39, "PBEsol": 2.36, "rev-vdW-DF2": 2.08}, "binding per atom, against free atoms": {"r²SCAN+rVV10": 1.74, "PBEsol": 1.72, "rev-vdW-DF2": 1.52}}, "agreement_on_the_sign": {"heaped less flat, for the whole cluster (positive if flat is lower)": "all 3 methods agree", "binding per atom, against lone adatoms": "all 3 methods agree"}, "changes_of_form": ["Of the flat structures that r²SCAN+rVV10 followed, 3 became heaped. So the one that is given may be barely stable, or a saddle."], "structures_in_r²SCAN+rVV10": {"surface_cell_ang": [[12.86, 0.0], [-2.05, 12.69]], "flat": {"shape": "planar", "raised_atoms": 0, "distances_between_neighbours_ang": [2.27, 2.27, 2.34], "each_atom's_nearest_in_the_slab_ang": ["H 2.56", "H 1.87, H 1.91, C 2.20", "H 2.99, H 3.09, H 3.18"], "heights_over_the_clean_slab's_highest_atom_but_H_ang": [1.93, 0.93, 1.97], "largest_move_of_a_slab_atom_but_H_ang": 0.08, "bader_charge_e": 0.05, "atoms'_Hirshfeld_moments_muB": [0.4, 0.1, 0.4], "moment_of_the_cell_muB": 1.0, "highest_filled_and_lowest_empty_level_on_the_mesh_from_the_vacuum_eV": [-3.81, -2.71], "binding_within_the_cluster_lifted_off_and_frozen_eV": 3.97, "binding_of_that_frozen_cluster_to_the_slab_eV": 0.96, "distance_to_its_periodic_image_ang": 10.6, "atoms_from_its_middle_ang": ["Cu 1.01 -0.82 0.32", "Cu -1.00 -0.47 -0.68", "Cu -0.01 1.29 0.36"], "nearest_slab_atoms_ang": ["H -1.84 -1.97 -1.41", "H -2.89 -0.52 -0.94", "C -2.76 -1.37 -1.64", "H 2.38 0.45 -1.42", "O -1.36 0.20 -3.37", "H 1.72 1.99 -1.98", "H -3.57 -2.06 -1.40", "H -1.38 3.55 -1.40", "H 0.71 -3.74 -0.91", "Si -2.66 -0.76 -3.39"]}, "heaped": {"shape": "planar", "raised_atoms": 2, "distances_between_neighbours_ang": [2.26, 2.28, 2.34], "each_atom's_nearest_in_the_slab_ang": ["H 3.09, H 3.33", "O 1.99", "H 2.79, H 3.20"], "heights_over_the_clean_slab's_highest_atom_but_H_ang": [2.13, 0.15, 1.83], "largest_move_of_a_slab_atom_but_H_ang": 0.14, "bader_charge_e": 0.03, "atoms'_Hirshfeld_moments_muB": [0.4, 0.1, 0.4], "moment_of_the_cell_muB": 1.0, "highest_filled_and_lowest_empty_level_on_the_mesh_from_the_vacuum_eV": [-3.72, -2.6], "binding_within_the_cluster_lifted_off_and_frozen_eV": 3.97, "binding_of_that_frozen_cluster_to_the_slab_eV": 1.26, "distance_to_its_periodic_image_ang": 10.6, "atoms_from_its_middle_ang": ["Cu -0.23 1.07 0.76", "Cu -0.44 0.00 -1.22", "Cu 0.67 -1.07 0.46"], "nearest_slab_atoms_ang": ["O -1.17 -0.13 -3.06", "H -1.88 -2.32 -1.08", "H 2.60 0.11 -1.17", "H -3.04 -1.04 -0.71", "H 1.93 1.64 -1.71", "C -2.78 -1.81 -1.44", "Si -0.21 0.64 -4.17", "Si -2.53 -1.11 -3.12", "H -1.26 3.25 -1.17", "H 0.86 -4.05 -0.69", "O 1.24 -0.05 -4.10", "O -0.10 2.18 -3.72", "C 2.75 0.94 -1.87"]}}, "lone_adatom": {"binding_against_the_free_atom_eV": {"r²SCAN+rVV10": 0.48, "PBEsol": 0.35, "rev-vdW-DF2": 0.26}, "in_r²SCAN+rVV10": {"each_atom's_nearest_in_the_slab_ang": ["O 2.10"], "heights_over_the_clean_slab's_highest_atom_but_H_ang": [0.25], "largest_move_of_a_slab_atom_but_H_ang": 0.11, "bader_charge_e": 0.03, "atoms'_Hirshfeld_moments_muB": [0.8], "moment_of_the_cell_muB": 1.0, "highest_filled_and_lowest_empty_level_on_the_mesh_from_the_vacuum_eV": [-3.98, -2.46]}}, "free_atom's_unpaired_electrons": {"r²SCAN+rVV10": 1.0, "PBEsol": 1.0, "rev-vdW-DF2": 1.0, "HSE06+D3(BJ)": 1.0}, "bulk_metal_cohesive_energy_eV": {"r²SCAN+rVV10": 4.14, "PBEsol": 4.08, "rev-vdW-DF2": 3.6}, "clean_slab_in_r²SCAN+rVV10": {"band_edges_from_the_vacuum_on_a_2x2_mesh_through_Gamma_eV": [-7.33, -0.64]}, "other_runs": "Those of the lone adatom, the clean slab and the other references are in this pair's record of two atoms, and each smaller cluster's in its own.", "run_times": ["relaxations with a learned potential, and not DFT, 4 runs (131 atoms): 1 to 19 s each on one shared H100.", "search for a cluster's structures on the learned potential PET-MAD-S v1.6.0 (131 atoms): 1,098 s on 8 vCPUs (AMD EPYC).", "search for a cluster's structures on the learned potential PET-OMat-S v1.0.0 (131 atoms): 1,110 s on 8 vCPUs (AMD EPYC).", "r²SCAN+rVV10 points of a first look at a cluster, in the DFT code, 6 runs (131 atoms): 189 to 255 s each on 8 vCPUs (AMD EPYC 9755, Intel Xeon).", "r²SCAN+rVV10 points of a first look at a cluster (first steps chosen on PET-MAD-S v1.6.0, corrected to them), in the DFT code, 10 runs (131 atoms): 122 to 301 s each on 8 vCPUs (AMD EPYC, AMD EPYC 9755, Intel Xeon).", "r²SCAN+rVV10 points of a first look at a cluster (first steps chosen on PET-OMat-S v1.0.0, corrected to them), in the DFT code, 9 runs (131 atoms): 104 to 438 s each on 8 vCPUs (AMD EPYC, AMD EPYC 9755, Intel Xeon).", "r²SCAN+rVV10 points that relax a cluster, in the DFT code, 4 runs (131 atoms): 211 to 295 s each on 8 vCPUs (AMD EPYC, Intel Xeon).", "r²SCAN+rVV10 points that relax a cluster (first steps chosen on PET-MAD-S v1.6.0, corrected to them), in the DFT code, 4 runs (131 atoms): 112 to 1,255 s each on 8 vCPUs (AMD EPYC, Intel Xeon).", "r²SCAN+rVV10 points that relax a cluster (first steps chosen on PET-OMat-S v1.0.0, corrected to them), in the DFT code (131 atoms): 675 s on 8 vCPUs (Intel Xeon).", "r²SCAN+rVV10 points that relax a cluster, with the search for lower states, in the DFT code, 3 runs (131 atoms): 222 to 448 s each on 16 vCPUs (AMD EPYC, Intel Xeon 6975P-C).", "search for a cluster's structures at the lone adatom's depth, on the learned potential PET-MAD-S v1.6.0 (131 atoms): 225 s on 16 vCPUs (Intel Xeon).", "search for a cluster's structures at the lone adatom's depth, on the learned potential PET-OMat-S v1.0.0 (131 atoms): 163 s on 16 vCPUs (AMD EPYC).", "PBEsol points that relax a cluster, with the search for lower states, in the DFT code, 2 runs (131 atoms): 156 to 607 s each on 16 vCPUs (Intel Xeon).", "rev-vdW-DF2 points that relax a cluster, with the search for lower states, in the DFT code, 2 runs (131 atoms): 195 to 407 s each on 16 vCPUs (AMD EPYC, Intel Xeon).", "r²SCAN+rVV10 single points of a cluster lifted off its slab, with the search for lower states, in the DFT code, 2 runs (3 atoms): 87 to 183 s each on 8 vCPUs (Intel Xeon)."]}